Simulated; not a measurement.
{"formula": "ZrTaCu", "space_group": "P4/nmm", "property": "orbital make-up of the electronic states", "method": {"name": "r²SCAN, with Löwdin's projections of the states", "program": "our DFT code", "known_error": "In our tests on 61 crystals, our DFT code and VASP agreed within 0.05 eV on a centre and 1 point on a share nine times in ten, but another choice of orbitals often changes a share by 10 to 60% of itself, and typically moves a centre by 0.1 eV, or by 0.3 for an early metal's d and 0.7 for a metal's p."}, "notes": ["Our DFT code projects the states on free atoms' orbitals, made orthogonal by Löwdin's method, and our own script averages over energy, so counts and shares are approximate.", "A shell's centre is the mean energy of the middle 80% of its filled states, over all its element's atoms, and its marks are the means around their 10% and 90% points. Its count includes its share of the bonds, so a formally empty shell has one too.", "Energies are from the Fermi level, and states are counted down to −12 eV, or −17 for Zr 4d and Ta 5d. A shell may have gaps between its marks, so its centre is a mean and needn't be a level. Weight in a distant band can pull a mark far out, and the centre too.", "Densities of states are of both spins, and are converged to about 5%, except beside narrow peaks and in dips. Those at the Fermi level are averaged over about 0.1 eV, so beside a steep edge they take in its tail.", "The rest of the states lies in shells that aren't named, such as most elements' outer s, or in no orbital, as between the atoms. Most metals' empty p shells aren't projected on, so their neighbours' counts and shares take in part of that weight.", "These states are calculated without spin–orbit coupling, which would split Ta 5d."], "structure": {"origin_choice": 2, "cell": {"a": 3.347, "c": 9.372}, "sites": [["Zr", "2c", 0.25, 0.25, 0.2267], ["Ta", "2c", 0.25, 0.25, 0.58], ["Cu", "2c", 0.25, 0.25, 0.9335]], "relaxed_in": "r²SCAN", "starting_structure": "a guess, made by putting other elements into a known structure and scaling its cell"}, "values": {"filled_shells": {"Zr 4d": {"electrons_per_atom": 3.2, "centre_eV": -1.94, "lower_mark_eV": -4.2, "upper_mark_eV": -0.3}, "Ta 5d": {"electrons_per_atom": 4.1, "centre_eV": -1.64, "lower_mark_eV": -3.5, "upper_mark_eV": -0.4}, "Cu 3d": {"electrons_per_atom": 9.7, "centre_eV": -3.33, "lower_mark_eV": -4.1, "upper_mark_eV": -2.5}}, "states_at_the_fermi_level_per_eV_per_atom": 0.86, "mean_states_per_eV_per_atom_in_ranges_from_the_fermi_level": {"−1.5 to 0 eV": 0.95, "−0.3 to 0 eV": 0.94, "0 to 0.3 eV": 0.79, "0 to 1.5 eV": 0.61}, "shares_at_the_fermi_level_percent": {"Zr 4d": 40, "Ta 5d": 38, "Cu 3d": 3, "the rest": 20}, "states_at_the_fermi_level_per_eV_per_atom_of_its_element": {"Zr 4d": 1.03, "Ta 5d": 0.97, "Cu 3d": 0.087}}, "ground_state": {"method": "r²SCAN", "program": "our DFT code", "energy_above_hull_meV_per_atom": 65, "magnetic_order": "none"}, "notes_on_the_results": {"notes": ["Within 1.5 eV of the Fermi level the density of states, per eV and atom and averaged over about 0.1 eV, is highest (1.41) at −1.05 eV. It stays above half of that from −1.38 to −0.48 eV. Within 1.5 eV of the Fermi level it is lowest (0.20) at +1.05 eV."]}, "run_times": {"this_property": ["Our DFT code, r²SCAN single point with density of states (6 atoms, 484 k-points, 2,800-point k-mesh for the density of states): 40 s on 4 vCPUs (AMD EPYC)."]}}